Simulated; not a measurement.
{"formula": "Pb7TeO13", "space_group": "R3m", "property": "band gap", "method": {"name": "HSE06, without phonons or spin–orbit coupling, but for the values that name the coupling", "program": "dft", "known_error": "In our tests on 150 semiconductors to which it gave 1 to 4 eV, HSE06 missed the measured gap by 0.3 eV on average, and was up to about 1 eV too narrow in ionic ones."}, "notes": ["HSE06's band edges were sought on its k-mesh, at points where the ground state's bands lie at or near their edges, and where its own levels pointed to a narrower gap. So a place that symmetry doesn't fix is usually taken from those bands, and is only rough.", "The change that spin–orbit coupling makes to the gap is from HSE06 made self-consistent with it.", "In our tests on 16 gaps under 4 eV, HSE06 with the coupling was 0.2 eV narrower than measured on average, and it can be 1 eV narrower in an ionic crystal.", "Coordinates of k are in the reciprocal axes of the conventional cell."], "values": {"band_gap_eV": 2.14, "gap_type": "indirect", "valence_top_at": "near k = (0.33, 0.33, 0)", "conduction_bottom_at": "Γ", "least_direct_gap_eV": 2.4, "least_direct_gap_at": "Γ", "band_gap_with_spin_orbit_eV": 2.09, "least_direct_gap_with_spin_orbit_eV": 2.35}, "structure": {"cell": {"a": 7.633, "c": 19.23}, "sites": [["Pb", "3a", 0, 0, 0], ["Pb", "9b", 0.1665, 0.8335, 0.3274], ["Pb", "9b", 0.1671, 0.8329, 0.8284], ["Te", "3a", 0, 0, 0.4932], ["O", "3a", 0, 0, 0.126], ["O", "9b", 0.1225, 0.8775, 0.4389], ["O", "9b", 0.14, 0.86, 0.6941], ["O", "9b", 0.1957, 0.8043, 0.9606], ["O", "9b", 0.2097, 0.7903, 0.2143]], "relaxed_in": "r²SCAN", "starting_structure": "a guess, made by putting other elements into another crystal's structure, and relaxing or resizing it with learned potentials"}, "ground_state": {"method": "r²SCAN", "program": "dft", "energy_above_hull_meV_per_atom": 0, "band_gap_eV": 1.5, "band_gap_with_spin_orbit_eV": 1.46, "magnetic_order": "none"}, "run_times": {"this_property": ["HSE06 single point with band energies, 2 runs (21 atoms): 30 s (16 k-points, bands at 2 k-points) and 45 s (3×3×3 k-mesh, bands at 4 k-points) on 16 vCPUs.", "HSE06+SOC single point with band energies (21 atoms, 16 k-points, bands at 2 k-points): 3.1 min on 32 vCPUs (Intel Xeon).", "Together these used 2.0 vCPU-hours."]}}